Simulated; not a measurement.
{"material": "amorphous C₅₈H₃₀Si₁₂ at 2.226 g/cm³", "nominal_atomic_percent": {"C": 58.0, "H": 30.0, "Si": 12.0}, "how_its_cells_were_made": "Learned potentials (NEPs) cooled 6 melts of about 126 atoms (starting temperature 4000 K) at 8.8 K/ps, at the stated density. Of several coolings of each, the amorphous one of lowest energy was annealed by the learned potential PET-MAD. The amorphous ones were 1 from NEP89. VASP, in r²SCAN+rVV10 without spin, then relaxed each glass's atoms at 0 K. Springs hindered gas molecules from forming while it was hot. The density is an input. So fast a quench leaves far more dangling bonds than a real film has, and the composition may really crystallise or unmix.", "no_result": "Its thermal conductivity was to be calculated by the theory of Allen and Feldman, in r²SCAN+rVV10 by our DFT code. Our mean needs 3 amorphous cells with a value, and it had 1.", "notes_on_the_results": {"remarks": ["5 of the 6 melts ended with crystallites or stacked layers, and are left out."]}, "run_times": ["r²SCAN+rVV10 relaxation, perturbation theory and Allen–Feldman sums in our DFT code (126 atoms): 550 s on 16 vCPUs (AMD EPYC)."]}